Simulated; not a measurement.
{"material": "R3m BaTiO₃(11-20) on Pm-3m BaSnO₃(110)", "family": "junctions of semiconductors and insulators", "design": {"substrate": "BaSnO3", "film": "BaTiO3 R3m", "fit": 1}, "method": "One abrupt interface between two stoichiometric slabs in vacuum, at 0 K, with the film strained to the substrate. Indices are on the axes of each space group's standard setting. Each crystal was relaxed beforehand in r²SCAN+rVV10 in VASP. The learned potential PET-MAD ranked its faces and endings, and with D3 chose the arrangement, and but for magnetic metals and some other magnets set the film's thinning and inner displacements and each slab's far face, which DFT holds as they are. r²SCAN+rVV10 in our DFT code (PAW, 480 eV, dipole correction) relaxed up to 6 Å on each side of the interface, and the same atoms of each slab alone, for up to three pairs of endings. The values are those of the pair with the highest work of separation less the cost of its two cuts, which is the potential's less what the bare slabs gain in DFT. Band edges are those of the unstrained bulk crystals in HSE06, plus any spin–orbit shift from r²SCAN in VASP, lined up by the atoms' potentials in each slab's middle, and followed to the interface along any field there.", "check_against_measurements": {"summary": "The valence offsets were compared with published measurements on 103 pairs, whatever face was measured, and the conduction offsets on 40, many of them derived from measured gaps. They were 0.91 and 0.93 eV off (root mean square). Half of the valence offsets were within 0.38 eV, but 19 missed by over 1 eV, and the worst by 3.9 eV. Sorted afterwards, those with a face that is said to be made neutral by a partly filled plane, or with a warning of a field, did no better than predicting no change, and those with a gap of over 6 eV were about 1.2 eV off. The work and the dipole are unchecked. About a fifth of the library was added after this comparison: most of its magnets, ordered alloys and semimetals, every crystal of over 24 atoms, and those with Pr, Nd or a noble gas.", "properties": {"valence offset": {"bar": "missed, with a mean error in a change of 0.92 eV, against a bar of 0.35 and 1.76 for predicting no change", "least_change_taken_as_resolved": "0.95 eV"}, "conduction offset": {"bar": "missed, with a mean error in a change of 0.70 eV, against a bar of 0.35 and 1.42 for predicting no change", "least_change_taken_as_resolved": "0.95 eV"}}}, "warnings": ["Nothing tests how far the two crystals would react in time, or whether this interface could be grown. Other faces, endings or oxygen contents can give very different values."], "caution": "Some of these results are doubtful; see the notes after them.", "substrate": {"formula": "BaSnO3", "space_group": "Pm-3m", "lattice_lengths_A": [4.123, 4.123, 4.123], "face": "(110)", "cells_in_the_ending": 1, "outer_planes_before_relaxing": "O, BaSnO at 1.5 Å, O₂ at 2.9 Å (the cut goes through a plane of O₂, and leaves it partly filled, with O)", "on_the_relaxed_bare_face": "each element's outermost atom lies at a depth of 0.0 Å for O, 1.0 Å for Ba and 1.2 Å for Sn", "hse06_gap_eV": 2.58, "r2scan_rvv10_gap_without_spin_orbit_coupling_eV": 1.63, "spin_orbit_coupling_included": true, "bare_ionisation_energy_eV": 7.59, "bare_electron_affinity_eV": 5.01}, "film": {"formula": "BaTiO3", "space_group": "R3m", "lattice_lengths_A": [5.654, 5.654, 6.944], "face": "(11-20)", "cells_in_the_ending": 1, "outer_planes_before_relaxing": "O, BaTiO at 1.4 Å, O₂ at 2.8 Å (the cut goes through a plane of O₂, and leaves it partly filled, with O)", "on_the_relaxed_bare_face": "each element's outermost atom lies at a depth of 0.0 Å for O, 1.0 Å for Ba and 1.2 Å for Ti", "note": "The lattice lengths are the unstrained crystal's, and the bare levels the strained film's.", "hse06_gap_eV": 3.67, "r2scan_rvv10_gap_without_spin_orbit_coupling_eV": 2.6, "spin_orbit_coupling_included": true, "bare_ionisation_energy_eV": 6.95, "bare_electron_affinity_eV": 3.29}, "fit": "1 cell of BaTiO₃(11-20) on 1 of BaSnO₃(110), with [1-10-1] along [001], in 24.0 Å² and 70 atoms; the film is strained by +3.1% and +2.8% in the plane and −0.6% along its normal", "values": {"valence_offset_eV": 0.19, "conduction_offset_eV": 1.27, "work_of_separation_J_per_m2": 3.03, "shortest_distance_across_A": 2.04, "interface_dipole_eV": -0.45, "alignment": "staggered (type II), with the lower conduction edge in BaSnO₃ and the higher valence edge in BaTiO₃"}, "standard_errors": {}, "definitions": {"valence_offset_eV": "The film's valence edge less the substrate's.", "conduction_offset_eV": "The film's conduction edge less the substrate's.", "work_of_separation_J_per_m2": "The energy to part the interface into two relaxed slabs, with the film still strained.", "shortest_distance_across_A": "The shortest distance between an atom of the substrate and one of the film.", "interface_dipole_eV": "How far joining raises the film's levels against the substrate's, from where a common vacuum level puts them."}, "search": ["the learned potential PET-MAD, with D3's dispersion, relaxed 32 placings, and has a work of separation of 3.15 J/m² for this one", "BaSnO₃ ends, before relaxing and in one cell of its face, in O, BaSnO at 1.5 Å, O₂ at 2.9 Å (the cut goes through a plane of O₂, and leaves it partly filled, with O)", "BaTiO₃ ends, before relaxing and in one cell of its face, in O, BaTiO at 1.4 Å, O₂ at 2.8 Å (the cut goes through a plane of O₂, and leaves it partly filled, with O)"], "other_endings": [], "bonding": "shortest distance across 2.04 Å (Ti–O, the film's atom first); contacts within 1.17 times their covalent radii and 0.7 Å of both atoms' shortest: Ti–O 4.2 per nm² at 2.04 Å, O–Sn 4.2 per nm² at 2.10 Å, Ba–O 4.2 per nm² at 2.85 Å, O–Ba 4.2 per nm² at 2.85 Å", "structure": {"cell_A": [[4.123, 0.0, 0.0], [0.0, 5.831, 0.0], [0.0, 0.0, 53.76]], "symbols": "O Ba Sn O O O Ba Sn O O O Ba Sn O O O Ba Sn O O O Ba Sn O O O Ba Sn O O O Ba Sn O O O Ba Ti O O O Ba Ti O O O Ba Ti O O O Ba Ti O O O Ba Ti O O O Ba Ti O O O Ba Ti O O", "substrate_atoms": 35, "positions_from_the_learned_potential_A": [[2.06, 4.47, 7.16], [0.0, 5.68, 8.17], [2.06, 2.97, 8.41], [0.0, 2.62, 8.31], [2.06, 1.3, 9.61], [2.06, 4.23, 9.98], [4.12, 2.89, 11.29], [2.06, 5.83, 11.24], [4.12, 0.02, 11.24], [2.06, 4.37, 12.71], [2.06, 1.46, 12.71], [0.0, 0.0, 14.17], [2.06, 2.92, 14.17], [0.0, 2.92, 14.17], [2.06, 1.46, 15.63], [2.06, 4.37, 15.63], [0.0, 2.92, 17.08], [2.06, 0.0, 17.08], [0.0, 0.0, 17.08], [2.06, 4.37, 18.54], [2.06, 1.46, 18.54], [0.0, 0.0, 20.0], [2.06, 2.92, 20.0], [0.0, 2.92, 20.0], [2.06, 1.46, 21.46], [2.06, 4.37, 21.46], [4.12, 2.91, 22.88], [2.06, 0.0, 22.9], [0.0, 5.83, 22.93], [2.06, 4.37, 24.38], [2.06, 1.45, 24.39], [0.02, 5.82, 25.79], [2.06, 2.92, 25.82], [4.12, 2.89, 25.86], [2.03, 4.39, 27.3], [2.03, 1.38, 46.6], [0.04, 2.81, 45.57], [2.15, 0.16, 45.38], [4.03, 5.62, 45.44], [2.04, 1.27, 43.95], [2.01, 4.1, 44.16], [0.04, 5.74, 42.64], [2.18, 2.94, 42.71], [4.02, 2.79, 42.7], [2.03, 4.18, 41.3], [2.03, 1.26, 41.26], [0.04, 2.87, 39.87], [2.17, 0.05, 39.87], [4.03, 5.7, 39.87], [2.03, 1.26, 38.49], [2.03, 4.18, 38.45], [0.04, 5.78, 37.06], [2.17, 2.96, 37.06], [4.03, 2.79, 37.06], [2.03, 4.18, 35.68], [2.03, 1.26, 35.64], [0.04, 2.87, 34.25], [2.17, 0.05, 34.25], [4.03, 5.7, 34.25], [2.03, 1.3, 32.9], [2.02, 4.21, 32.85], [0.05, 5.82, 31.45], [2.18, 2.97, 31.44], [4.01, 2.83, 31.47], [2.03, 4.26, 30.1], [2.01, 1.35, 30.06], [0.04, 2.92, 28.67], [2.2, 0.05, 28.63], [4.02, 5.79, 28.68], [2.04, 1.39, 27.29]], "relaxed_positions_A": [[2.06, 4.47, 7.16], [0.0, 5.68, 8.17], [2.06, 2.97, 8.41], [0.0, 2.62, 8.31], [2.06, 1.3, 9.61], [2.06, 4.23, 9.98], [4.12, 2.89, 11.29], [2.06, 5.83, 11.24], [4.12, 0.02, 11.24], [2.06, 4.37, 12.71], [2.06, 1.46, 12.71], [0.0, 0.0, 14.17], [2.06, 2.92, 14.17], [0.0, 2.92, 14.17], [2.06, 1.46, 15.63], [2.06, 4.37, 15.63], [0.0, 2.92, 17.08], [2.06, 0.0, 17.08], [0.0, 0.0, 17.08], [2.06, 4.37, 18.54], [2.06, 1.46, 18.54], [0.0, 0.0, 20.0], [2.06, 2.92, 20.0], [0.0, 2.92, 20.0], [2.06, 1.46, 21.46], [2.06, 4.37, 21.46], [4.12, 2.91, 22.91], [2.06, -0.0, 22.91], [0.0, 5.83, 22.91], [2.06, 4.37, 24.36], [2.06, 1.45, 24.37], [0.01, 5.81, 25.82], [2.06, 2.91, 25.83], [4.12, 2.89, 25.83], [2.03, 4.39, 27.28], [2.03, 1.43, 46.6], [0.04, 2.86, 45.57], [2.16, 0.21, 45.38], [4.03, 5.67, 45.44], [2.04, 1.32, 43.95], [2.01, 4.14, 44.16], [0.05, 5.79, 42.64], [2.18, 2.99, 42.71], [4.02, 2.84, 42.7], [2.03, 4.23, 41.29], [2.03, 1.31, 41.26], [0.04, 2.92, 39.87], [2.17, 0.09, 39.87], [4.03, 5.75, 39.87], [2.03, 1.31, 38.48], [2.03, 4.23, 38.45], [0.04, 5.83, 37.06], [2.17, 3.01, 37.06], [4.03, 2.84, 37.06], [2.03, 4.23, 35.68], [2.03, 1.31, 35.64], [0.04, 2.92, 34.25], [2.17, 0.09, 34.25], [4.03, 5.75, 34.25], [2.03, 1.35, 32.88], [2.03, 4.25, 32.83], [0.05, 5.84, 31.46], [2.18, 3.0, 31.45], [4.02, 2.86, 31.45], [2.03, 4.28, 30.08], [2.02, 1.36, 30.04], [0.04, 2.93, 28.68], [2.19, 0.05, 28.65], [4.02, 5.8, 28.67], [2.04, 1.38, 27.27]], "largest_force_eV_per_A": 0.029}, "notes_on_the_results": {"warnings": ["BaSnO₃'s bare levels, and so the dipole, are those of its partly filled plane, and may be far from a real surface's. So may the line-up, where the crystals hardly bond.", "In the slab of BaTiO₃, the elements' potentials have shifted from the bulk's by amounts that differ by 0.53 eV, and their mean places its edges.", "BaTiO₃'s bare levels, and so the dipole, are those of its partly filled plane, and may be far from a real surface's. So may the line-up, where the crystals hardly bond."]}, "run_times": ["structure search with the learned potential PET-MAD and D3 (70 atoms): 185 s on 16 vCPUs (Intel Xeon).", "r²SCAN+rVV10 potentials and edges of a bulk crystal in our DFT code, 2 runs (5 atoms): 8 s each on 16 vCPUs (AMD EPYC, Intel Xeon).", "HSE06 band edges of a bulk crystal in our DFT code, 2 runs (5 atoms): 6 s each on 16 vCPUs (AMD EPYC).", "r²SCAN+rVV10 relaxation of a slab in our DFT code, 3 runs (35 to 70 atoms): 65 to 161 s each on 16 vCPUs (AMD EPYC, Intel Xeon).", "r²SCAN+rVV10 single point of a slab in our DFT code, 3 runs (35 to 70 atoms): 17 to 70 s each on 16 vCPUs (AMD EPYC)."]}